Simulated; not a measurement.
{"material": "Fm-3m ZrO₂(110) on F-43m BN(110)", "family": "junctions of semiconductors and insulators", "design": {"substrate": "BN F-43m", "film": "ZrO2 Fm-3m", "fit": 1}, "method": "One abrupt interface between two stoichiometric slabs in vacuum, at 0 K, with the film strained to the substrate. Each crystal was relaxed beforehand in r²SCAN+rVV10 in VASP. The learned potential PET-MAD ranked its faces and endings, and with D3 chose the arrangement, and but for a ferromagnet set the film's thinning and inner displacements and each slab's far face, which DFT holds as they are. r²SCAN+rVV10 in our DFT code (PAW, 480 eV, dipole correction) relaxed up to 6 Å on each side of the interface, and the same atoms of each slab alone, for up to three pairs of endings. The values are those of the pair with the highest work of separation less what its two cuts cost in the potential. Band edges are those of the unstrained bulk crystals in HSE06, plus any spin–orbit shift from r²SCAN in VASP, lined up by the atoms' potentials in each slab's middle, and followed to the interface along any field there.", "check_against_measurements": {"summary": "The valence offsets were compared with published measurements on 103 pairs, whatever face was measured, and the conduction offsets on 40, many of them derived from measured gaps. They were 0.91 and 0.93 eV off (root mean square). Half of the valence offsets were within 0.38 eV, but 19 missed by over 1 eV, and the worst by 3.9 eV. Sorted afterwards, those with a face that is said to be made neutral by a partly filled plane, or with a warning of a field, did no better than predicting no change, and those with a gap of over 6 eV were about 1.2 eV off. The work and the dipole are unchecked. About a fifth of the library was added after this comparison: most of its magnets, ordered alloys and semimetals, every crystal of over 24 atoms, and those with Pr, Nd or a noble gas.", "properties": {"valence offset": {"bar": "missed, with a mean error in a change of 0.92 eV, against a bar of 0.35 and 1.76 for predicting no change", "least_change_taken_as_resolved": "0.95 eV"}, "conduction offset": {"bar": "missed, with a mean error in a change of 0.70 eV, against a bar of 0.35 and 1.42 for predicting no change", "least_change_taken_as_resolved": "0.95 eV"}}}, "known_limit": "Our DFT code often warns that a k-mesh, which is shifted off Γ, lacks the crystal's symmetry. For 107 bulk crystals with that warning, the HSE06 gaps were within 0.1 eV of VASP's. Its effect on the slabs is untested.", "warnings": ["Nothing tests whether the two crystals would react, or whether this interface could be grown. Other faces, endings or oxygen contents can give very different values."], "substrate": {"formula": "BN", "space_group": "F-43m", "lattice_lengths_A": [3.611, 3.611, 3.611], "face": "(110)", "cells_in_the_ending": 1, "outer_planes_before_relaxing": "BN, BN at 1.3 Å, BN at 2.6 Å", "hse06_gap_eV": 5.79, "spin_orbit_coupling_included": false, "bare_ionisation_energy_eV": 7.97, "bare_electron_affinity_eV": 2.18}, "film": {"formula": "ZrO2", "space_group": "Fm-3m", "lattice_lengths_A": [5.081, 5.081, 5.081], "face": "(110)", "cells_in_the_ending": 1, "outer_planes_before_relaxing": "ZrO₂, ZrO₂ at 1.8 Å", "hse06_gap_eV": 5.0, "spin_orbit_coupling_included": true, "bare_ionisation_energy_eV": 6.57, "bare_electron_affinity_eV": 1.57}, "fit": "1 cell of ZrO₂(110) on 2 of BN(110), with [1-10] along [001], in 18.4 Å² and 77 atoms; the film is strained by +0.5% and +0.5% in the plane and −0.2% along its normal", "values": {"valence_offset_eV": -1.32, "conduction_offset_eV": -2.12, "work_of_separation_J_per_m2": 2.45, "shortest_distance_across_A": 1.53, "interface_dipole_eV": -2.72, "alignment": "staggered (type II), with the lower conduction edge in ZrO₂ and the higher valence edge in BN"}, "standard_errors": {}, "definitions": {"valence_offset_eV": "The film's valence edge less the substrate's.", "conduction_offset_eV": "The film's conduction edge less the substrate's.", "work_of_separation_J_per_m2": "The energy to part the interface into two relaxed slabs, with the film still strained.", "shortest_distance_across_A": "The shortest distance between an atom of the substrate and one of the film.", "interface_dipole_eV": "How far joining raises the film's levels against the substrate's, from where a common vacuum level puts them."}, "search": ["the learned potential PET-MAD, with D3's dispersion, relaxed 32 placings, and has a work of separation of 2.56 J/m² for this one", "BN ends, before relaxing and in one cell of its face, in BN, BN at 1.3 Å, BN at 2.6 Å", "ZrO₂ ends, before relaxing and in one cell of its face, in ZrO₂, ZrO₂ at 1.8 Å"], "other_endings": [], "bonding": "shortest distance across 1.53 Å (O–B, the film's atom first); contacts within 1.17 times their covalent radii and 0.7 Å of both atoms' shortest: O–B 5.4 per nm² at 1.53 Å, Zr–N 5.4 per nm² at 2.13 Å, Zr–B 5.4 per nm² at 2.69 Å", "structure": {"cell_A": [[0.0, 3.611, 0.0], [-5.106, 0.0, 0.0], [0.0, 0.0, 46.08]], "symbols": "B N B N B N B N B N B N B N B N B N B N B N B N B N B N B N B N B N B N B N B N B N B N Zr O O Zr O O Zr O O Zr O O Zr O O Zr O O Zr O O Zr O O Zr O O Zr O O Zr O O", "substrate_atoms": 44, "positions_from_the_learned_potential_A": [[-2.55, 3.42, 6.98], [-1.28, 2.76, 6.76], [-1.28, 1.8, 7.99], [-2.55, 0.92, 8.01], [-2.55, 3.61, 9.33], [-1.28, 2.71, 9.31], [-1.28, 1.81, 10.58], [-2.55, 0.9, 10.58], [-2.55, 3.61, 11.86], [-1.28, 2.71, 11.86], [-1.28, 1.81, 13.13], [-2.55, 0.9, 13.13], [-2.55, 0.0, 14.41], [-1.28, 2.71, 14.41], [-1.28, 1.81, 15.69], [-2.55, 0.9, 15.69], [-2.56, 0.0, 16.98], [-1.28, 2.7, 16.95], [-1.29, 1.79, 18.23], [-2.56, 0.91, 18.27], [-2.59, 3.56, 19.61], [-1.26, 2.73, 19.43], [-0.0, 3.42, 6.98], [-3.83, 2.76, 6.76], [-3.83, 1.8, 7.99], [-0.0, 0.92, 8.01], [-5.11, 3.61, 9.33], [-3.83, 2.71, 9.31], [-3.83, 1.81, 10.58], [-5.11, 0.9, 10.58], [0.0, 3.61, 11.86], [-3.83, 2.71, 11.86], [-3.83, 1.81, 13.13], [-5.11, 0.9, 13.13], [-5.11, 0.0, 14.41], [-3.83, 2.71, 14.41], [-3.83, 1.81, 15.69], [0.0, 0.9, 15.69], [-5.1, 3.6, 16.93], [-3.83, 2.7, 16.95], [-3.81, 1.81, 18.27], [-5.1, 0.91, 18.23], [-5.08, 3.43, 19.25], [-3.85, 2.72, 19.48], [-1.31, 2.23, 38.99], [-5.1, 0.43, 39.27], [-2.42, 0.43, 39.32], [-3.82, 0.43, 37.69], [-2.66, 2.24, 37.46], [-0.07, 2.24, 37.42], [-0.94, 2.24, 35.48], [-4.51, 0.43, 35.65], [-1.94, 0.43, 35.52], [-3.52, 0.43, 33.79], [-2.24, 2.24, 33.79], [-4.79, 2.24, 33.79], [-0.97, 2.24, 32.0], [-4.8, 0.43, 32.0], [-2.24, 0.43, 32.0], [-3.52, 0.43, 30.21], [-2.24, 2.24, 30.21], [-4.79, 2.24, 30.21], [-0.97, 2.24, 28.41], [-4.8, 0.43, 28.42], [-2.24, 0.43, 28.41], [-3.52, 0.43, 26.62], [-2.24, 2.24, 26.62], [-4.79, 2.24, 26.62], [-0.98, 2.24, 24.9], [-4.97, 0.43, 24.83], [-2.41, 0.43, 24.81], [-3.53, 0.43, 22.98], [-2.12, 2.25, 23.02], [-4.59, 2.23, 23.12], [-0.89, 2.15, 21.45], [-5.04, 0.41, 21.46], [-2.45, 0.55, 20.98]], "relaxed_positions_A": [[-2.55, 3.42, 6.98], [-1.28, 2.76, 6.76], [-1.28, 1.8, 7.99], [-2.55, 0.92, 8.01], [-2.55, 3.61, 9.33], [-1.28, 2.71, 9.31], [-1.28, 1.81, 10.58], [-2.55, 0.9, 10.58], [-2.55, 3.61, 11.86], [-1.28, 2.71, 11.86], [-1.28, 1.81, 13.13], [-2.55, 0.9, 13.13], [-2.55, 0.0, 14.41], [-1.28, 2.71, 14.41], [-1.28, 1.81, 15.69], [-2.55, 0.9, 15.69], [-2.55, 0.0, 16.98], [-1.28, 2.7, 16.96], [-1.29, 1.78, 18.24], [-2.56, 0.91, 18.29], [-2.57, 3.56, 19.61], [-1.25, 2.73, 19.44], [-0.0, 3.42, 6.98], [-3.83, 2.76, 6.76], [-3.83, 1.8, 7.99], [-0.0, 0.92, 8.01], [-5.11, 3.61, 9.33], [-3.83, 2.71, 9.31], [-3.83, 1.81, 10.58], [-5.11, 0.9, 10.58], [0.0, 3.61, 11.86], [-3.83, 2.71, 11.86], [-3.83, 1.81, 13.13], [-5.11, 0.9, 13.13], [-5.11, 0.0, 14.41], [-3.83, 2.71, 14.41], [-3.83, 1.81, 15.69], [0.0, 0.9, 15.69], [-5.1, 3.6, 16.94], [-3.83, 2.71, 16.96], [-3.81, 1.81, 18.28], [-5.1, 0.92, 18.24], [-5.07, 3.45, 19.25], [-3.86, 2.73, 19.51], [-1.27, 2.25, 39.02], [-5.06, 0.45, 39.29], [-2.38, 0.44, 39.34], [-3.78, 0.44, 37.71], [-2.62, 2.25, 37.49], [-0.03, 2.25, 37.44], [-0.89, 2.25, 35.5], [-4.47, 0.44, 35.67], [-1.89, 0.44, 35.54], [-3.48, 0.44, 33.81], [-2.2, 2.25, 33.81], [-4.75, 2.25, 33.81], [-0.92, 2.25, 32.02], [-4.76, 0.44, 32.02], [-2.2, 0.44, 32.02], [-3.48, 0.44, 30.23], [-2.2, 2.25, 30.23], [-4.75, 2.25, 30.23], [-0.92, 2.25, 28.44], [-4.76, 0.44, 28.44], [-2.2, 0.44, 28.44], [-3.48, 0.44, 26.64], [-2.2, 2.25, 26.64], [-4.75, 2.25, 26.64], [-0.94, 2.25, 24.9], [-4.97, 0.44, 24.88], [-2.41, 0.45, 24.83], [-3.47, 0.44, 22.96], [-2.05, 2.26, 23.04], [-4.53, 2.24, 23.16], [-0.84, 2.15, 21.45], [-5.01, 0.41, 21.5], [-2.42, 0.56, 21.0]], "largest_force_eV_per_A": 0.227}, "run_times": ["structure search with the learned potential PET-MAD and D3 (77 atoms): 255 s on 16 vCPUs (AMD EPYC).", "r²SCAN+rVV10 potentials and edges of a bulk crystal in our DFT code, 2 runs (2 to 3 atoms): 3 to 5 s each on 16 vCPUs (AMD EPYC).", "HSE06 band edges of a bulk crystal in our DFT code, 2 runs (2 to 3 atoms): 6 to 7 s each on 16 vCPUs (AMD EPYC, Intel Xeon).", "r²SCAN+rVV10 relaxation of a slab in our DFT code, 3 runs (33 to 77 atoms): 43 to 304 s each on 16 vCPUs (AMD EPYC, Intel Xeon).", "r²SCAN+rVV10 single point of a slab in our DFT code, 3 runs (33 to 77 atoms): 8 to 26 s each on 16 vCPUs (AMD EPYC)."]}